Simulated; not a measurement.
{"material": "I4/mmm Ca₄Bi₂O(001) on Pnma Rb₂ZnCl₄(001)", "family": "junctions of semiconductors and insulators", "design": {"substrate": "Rb2ZnCl4", "film": "Ca4Bi2O", "fit": 1}, "method": "One abrupt interface between two stoichiometric slabs in vacuum, at 0 K, with the film strained to the substrate. Indices are on the axes of each space group's standard setting. Each crystal was relaxed beforehand in r²SCAN+rVV10 in VASP. The learned potential PET-MAD ranked its faces and endings, and with D3 chose the arrangement, and but for magnetic metals and some other magnets set the film's thinning and inner displacements and each slab's far face, which DFT holds as they are. r²SCAN+rVV10 in our DFT code (PAW, 480 eV, dipole correction) relaxed up to 6 Å on each side of the interface, and the same atoms of each slab alone, for up to three pairs of endings. The values are those of the pair with the highest work of separation less the cost of its two cuts, which is the potential's less what the bare slabs gain in DFT. Band edges are those of the unstrained bulk crystals in HSE06, plus any spin–orbit shift from r²SCAN in VASP, lined up by the atoms' potentials in each slab's middle, and followed to the interface along any field there.", "check_against_measurements": {"summary": "The valence offsets were compared with published measurements on 103 pairs, whatever face was measured, and the conduction offsets on 40, many of them derived from measured gaps. They were 0.91 and 0.93 eV off (root mean square). Half of the valence offsets were within 0.38 eV, but 19 missed by over 1 eV, and the worst by 3.9 eV. Sorted afterwards, those with a face that is said to be made neutral by a partly filled plane, or with a warning of a field, did no better than predicting no change, and those with a gap of over 6 eV were about 1.2 eV off. The work and the dipole are unchecked. About a fifth of the library was added after this comparison: most of its magnets, ordered alloys and semimetals, every crystal of over 24 atoms, and those with Pr, Nd or a noble gas.", "properties": {"valence offset": {"bar": "missed, with a mean error in a change of 0.92 eV, against a bar of 0.35 and 1.76 for predicting no change", "least_change_taken_as_resolved": "0.95 eV"}, "conduction offset": {"bar": "missed, with a mean error in a change of 0.70 eV, against a bar of 0.35 and 1.42 for predicting no change", "least_change_taken_as_resolved": "0.95 eV"}}}, "known_limit": "Our DFT code often warns that a k-mesh, which is shifted off Γ, lacks the crystal's symmetry. For 107 bulk crystals with that warning, the HSE06 gaps were within 0.1 eV of VASP's. Its effect on the slabs is untested.", "warnings": ["Only those faces of Rb₂ZnCl₄ that have small cells were tried, so it may have one of lower energy.", "Nothing tests how far the two crystals would react in time, or whether this interface could be grown. Other faces, endings or oxygen contents can give very different values."], "caution": "Some of these results are doubtful; see the notes after them.", "substrate": {"formula": "Rb2ZnCl4", "space_group": "Pnma", "lattice_lengths_A": [9.216, 7.102, 12.592], "face": "(001)", "cells_in_the_ending": 1, "outer_planes_before_relaxing": "RbCl₂, RbZnCl₂ at 1.2 Å", "on_the_relaxed_bare_face": "each element's outermost atom lies at a depth of 0.0 Å for Rb, 0.2 Å for Cl and 1.1 Å for Zn", "hse06_gap_eV": 5.96, "r2scan_rvv10_gap_without_spin_orbit_coupling_eV": 5.14, "spin_orbit_coupling_included": true, "bare_ionisation_energy_eV": 7.18, "bare_electron_affinity_eV": 1.22}, "film": {"formula": "Ca4Bi2O", "space_group": "I4/mmm", "lattice_lengths_A": [4.722, 4.722, 16.466], "face": "(001)", "cells_in_the_ending": 1, "outer_planes_before_relaxing": "Ca, Bi at 0.4 Å, Ca₂O at 2.7 Å", "on_the_relaxed_bare_face": "each element's outermost atom lies at a depth of 0.0 Å for Ca, 0.2 Å for Bi and 2.5 Å for O", "note": "The lattice lengths are the unstrained crystal's, and the bare levels the strained film's.", "hse06_gap_eV": 0.92, "r2scan_rvv10_gap_without_spin_orbit_coupling_eV": 1.15, "spin_orbit_coupling_included": true, "bare_ionisation_energy_eV": 3.48, "bare_electron_affinity_eV": 2.55}, "fit": "6 cells of Ca₄Bi₂O(001) on 2 of Rb₂ZnCl₄(001), with [010] along [100], in 130.9 Å² and 210 atoms; the film is strained by +0.3% and −2.4% in the plane and +0.8% along its normal", "values": {"valence_offset_eV": 5.11, "conduction_offset_eV": 0.07, "work_of_separation_J_per_m2": 0.34, "shortest_distance_across_A": 2.83, "interface_dipole_eV": 1.4, "alignment": "between types I and II, as the two conduction edges are nearly level"}, "standard_errors": {}, "definitions": {"valence_offset_eV": "The film's valence edge less the substrate's.", "conduction_offset_eV": "The film's conduction edge less the substrate's.", "work_of_separation_J_per_m2": "The energy to part the interface into two relaxed slabs, with the film still strained.", "shortest_distance_across_A": "The shortest distance between an atom of the substrate and one of the film.", "interface_dipole_eV": "How far joining raises the film's levels against the substrate's, from where a common vacuum level puts them."}, "search": ["the learned potential PET-MAD, with D3's dispersion, relaxed 32 placings, and has a work of separation of 0.50 J/m² for this one", "Rb₂ZnCl₄ ends, before relaxing and in one cell of its face, in RbCl₂, RbZnCl₂ at 1.2 Å", "Ca₄Bi₂O ends, before relaxing and in one cell of its face, in Ca, Bi at 0.4 Å, Ca₂O at 2.7 Å"], "other_endings": [], "bonding": "shortest distance across 2.83 Å (Ca–Cl, the film's atom first); contacts within 1.17 times their covalent radii and 0.7 Å of both atoms' shortest: Ca–Cl 3.1 per nm² at 2.83–3.06 Å, Bi–Rb 3.8 per nm² at 3.56–4.14 Å, Ca–Rb 2.3 per nm² at 3.69–4.54 Å", "structure": {"cell_A": [[0.0, 9.216, 0.0], [-14.204, 0.0, 0.0], [0.0, 0.0, 56.0]], "symbols": "Rb Cl Cl Cl Cl Rb Zn Zn Rb Cl Cl Cl Cl Rb Rb Cl Cl Cl Cl Rb Zn Zn Rb Cl Cl Cl Cl Rb Rb Cl Cl Cl Cl Rb Zn Zn Rb Cl Cl Cl Cl Rb Rb Cl Cl Cl Cl Rb Zn Zn Rb Cl Cl Cl Cl Rb Rb Cl Cl Cl Cl Rb Zn Zn Rb Cl Cl Cl Cl Rb Rb Cl Cl Cl Cl Rb Zn Zn Rb Cl Cl Cl Cl Rb Ca Bi Ca Ca O Bi Ca Ca Bi Ca Ca O Bi Ca Ca Bi Ca Ca O Bi Ca Ca Bi Ca Ca O Bi Ca Ca Bi Ca Ca O Bi Ca Ca Bi Ca Ca O Bi Ca Ca Bi Ca Ca O Bi Ca Ca Bi Ca Ca O Bi Ca Ca Bi Ca Ca O Bi Ca Ca Bi Ca Ca O Bi Ca Ca Bi Ca Ca O Bi Ca Ca Bi Ca Ca O Bi Ca Ca Bi Ca Ca O Bi Ca Ca Bi Ca Ca O Bi Ca Ca Bi Ca Ca O Bi Ca Ca Bi Ca Ca O Bi Ca Ca Bi Ca Ca O Bi Ca Ca Bi Ca Ca O Bi Ca", "substrate_atoms": 84, "positions_from_the_learned_potential_A": [[-1.75, 4.99, 7.35], [-3.5, 7.66, 7.54], [-0.04, 7.68, 7.52], [-1.79, 1.89, 8.17], [-5.35, 4.46, 8.25], [-5.32, 1.1, 8.53], [-5.33, 6.72, 8.42], [-1.78, 2.57, 10.33], [-1.77, 8.08, 10.51], [-1.79, 4.8, 10.6], [-5.34, 7.49, 10.58], [-3.57, 1.63, 11.34], [-7.09, 1.64, 11.34], [-5.32, 4.44, 11.64], [-5.33, 9.06, 13.5], [-3.59, 6.26, 13.77], [-7.06, 6.26, 13.77], [-5.33, 2.93, 14.59], [-1.78, 0.18, 14.63], [-1.78, 3.45, 14.69], [-1.78, 7.15, 14.76], [-5.33, 2.06, 16.69], [-5.33, 5.77, 16.75], [-5.33, 9.04, 16.82], [-1.78, 6.29, 16.86], [-3.51, 2.96, 17.68], [-0.04, 2.96, 17.68], [-1.78, 0.16, 17.94], [-1.8, 4.9, 19.76], [-3.54, 7.74, 20.17], [-0.07, 7.78, 20.32], [-1.99, 1.86, 20.91], [-5.36, 4.6, 20.5], [-5.35, 1.33, 20.18], [-5.34, 6.78, 21.14], [-1.8, 2.5, 23.07], [-1.82, 8.02, 23.07], [-1.88, 4.75, 23.22], [-5.26, 7.14, 23.36], [-3.5, 1.43, 24.14], [-7.28, 1.43, 24.16], [-5.39, 4.01, 23.63], [-8.86, 4.99, 7.35], [-10.6, 7.66, 7.54], [-7.15, 7.68, 7.52], [-8.89, 1.89, 8.17], [-12.45, 4.46, 8.25], [-12.42, 1.1, 8.53], [-12.43, 6.72, 8.42], [-8.88, 2.57, 10.33], [-8.87, 8.08, 10.51], [-8.89, 4.8, 10.6], [-12.44, 7.49, 10.58], [-10.67, 1.63, 11.34], [-14.19, 1.64, 11.34], [-12.43, 4.44, 11.64], [-12.43, 9.06, 13.5], [-10.69, 6.26, 13.77], [-14.17, 6.26, 13.77], [-12.43, 2.93, 14.59], [-8.88, 0.18, 14.63], [-8.88, 3.45, 14.69], [-8.88, 7.15, 14.76], [-12.43, 2.06, 16.69], [-12.43, 5.77, 16.75], [-12.43, 9.04, 16.82], [-8.88, 6.29, 16.86], [-10.61, 2.96, 17.68], [-7.14, 2.96, 17.68], [-8.88, 0.16, 17.94], [-8.88, 4.92, 19.76], [-10.66, 7.79, 20.3], [-7.18, 7.76, 20.28], [-8.74, 1.89, 20.92], [-12.44, 4.63, 20.74], [-12.46, 1.4, 20.38], [-12.46, 6.84, 21.27], [-8.95, 2.54, 23.07], [-9.0, 8.05, 23.09], [-8.78, 4.78, 23.25], [-12.46, 7.28, 23.53], [-10.89, 1.51, 23.68], [-14.1, 1.44, 23.72], [-12.56, 4.21, 23.85], [-7.76, 6.01, 48.65], [-5.4, 8.32, 48.5], [-7.76, 8.32, 46.09], [-5.4, 6.01, 46.1], [-7.76, 6.01, 46.17], [-5.39, 8.32, 43.76], [-7.76, 6.01, 43.38], [-5.39, 8.32, 40.53], [-7.76, 6.01, 40.14], [-5.39, 6.01, 37.8], [-7.76, 8.32, 37.81], [-5.39, 8.32, 37.8], [-7.76, 6.01, 35.47], [-5.4, 8.32, 35.08], [-7.76, 6.01, 32.23], [-5.39, 8.32, 31.84], [-7.77, 8.33, 29.52], [-5.39, 6.02, 29.53], [-7.78, 6.01, 29.43], [-5.4, 8.3, 27.19], [-3.05, 1.4, 26.86], [-3.03, 6.01, 48.65], [-0.66, 8.32, 48.5], [-3.03, 8.32, 46.09], [-0.66, 6.01, 46.1], [-3.03, 6.01, 46.17], [-0.66, 8.32, 43.76], [-3.03, 6.01, 43.38], [-0.66, 8.32, 40.53], [-3.03, 6.01, 40.14], [-0.66, 6.01, 37.8], [-3.03, 8.32, 37.81], [-0.66, 8.32, 37.8], [-3.03, 6.01, 35.47], [-0.66, 8.32, 35.08], [-3.03, 6.01, 32.23], [-0.66, 8.32, 31.84], [-3.01, 8.33, 29.52], [-0.65, 6.01, 29.52], [-3.02, 6.01, 29.44], [-0.67, 8.32, 27.09], [-12.49, 1.22, 26.12], [-12.5, 6.01, 48.65], [-10.13, 8.32, 48.5], [-12.5, 8.32, 46.09], [-10.13, 6.01, 46.1], [-12.5, 6.01, 46.17], [-10.13, 8.32, 43.76], [-12.5, 6.01, 43.38], [-10.13, 8.32, 40.53], [-12.5, 6.01, 40.14], [-10.13, 6.01, 37.8], [-12.5, 8.32, 37.81], [-10.13, 8.32, 37.8], [-12.5, 6.01, 35.47], [-10.13, 8.32, 35.08], [-12.5, 6.01, 32.23], [-10.13, 8.32, 31.84], [-12.5, 8.37, 29.51], [-10.14, 6.01, 29.51], [-12.5, 6.03, 29.41], [-10.12, 8.32, 27.09], [-7.74, 1.4, 26.87], [-7.76, 1.41, 48.65], [-5.4, 3.71, 48.5], [-7.76, 3.71, 46.09], [-5.4, 1.41, 46.1], [-7.76, 1.4, 46.17], [-5.39, 3.71, 43.76], [-7.76, 1.41, 43.38], [-5.39, 3.71, 40.53], [-7.76, 1.41, 40.14], [-5.39, 1.41, 37.8], [-7.76, 3.71, 37.81], [-5.39, 3.71, 37.8], [-7.76, 1.41, 35.47], [-5.4, 3.71, 35.08], [-7.76, 1.41, 32.23], [-5.39, 3.71, 31.84], [-7.79, 3.7, 29.52], [-5.39, 1.4, 29.51], [-7.78, 1.41, 29.48], [-5.39, 3.73, 27.21], [-3.03, 6.01, 26.95], [-3.03, 1.41, 48.65], [-0.66, 3.71, 48.5], [-3.03, 3.71, 46.09], [-0.66, 1.41, 46.1], [-3.03, 1.4, 46.17], [-0.66, 3.71, 43.76], [-3.03, 1.41, 43.38], [-0.66, 3.71, 40.53], [-3.03, 1.41, 40.14], [-0.66, 1.41, 37.8], [-3.03, 3.71, 37.81], [-0.66, 3.71, 37.8], [-3.03, 1.41, 35.47], [-0.66, 3.71, 35.08], [-3.03, 1.41, 32.23], [-0.66, 3.71, 31.84], [-3.0, 3.7, 29.52], [-0.62, 1.41, 29.48], [-3.01, 1.41, 29.5], [-0.62, 3.69, 27.1], [-12.5, 6.09, 27.0], [-12.5, 1.41, 48.65], [-10.13, 3.71, 48.5], [-12.5, 3.71, 46.09], [-10.13, 1.41, 46.1], [-12.5, 1.4, 46.17], [-10.13, 3.71, 43.76], [-12.5, 1.41, 43.38], [-10.13, 3.71, 40.53], [-12.5, 1.41, 40.14], [-10.13, 1.41, 37.8], [-12.5, 3.71, 37.81], [-10.13, 3.71, 37.8], [-12.5, 1.41, 35.47], [-10.13, 3.71, 35.08], [-12.5, 1.41, 32.23], [-10.13, 3.71, 31.84], [-12.5, 3.66, 29.46], [-10.17, 1.41, 29.48], [-12.5, 1.4, 29.84], [-10.18, 3.69, 27.09], [-7.77, 6.0, 26.96]], "relaxed_positions_A": [[-1.75, 4.99, 7.35], [-3.5, 7.66, 7.54], [-0.04, 7.68, 7.52], [-1.79, 1.89, 8.17], [-5.35, 4.46, 8.25], [-5.32, 1.1, 8.53], [-5.33, 6.72, 8.42], [-1.78, 2.57, 10.33], [-1.77, 8.08, 10.51], [-1.79, 4.8, 10.6], [-5.34, 7.49, 10.58], [-3.57, 1.63, 11.34], [-7.09, 1.64, 11.34], [-5.32, 4.44, 11.64], [-5.33, 9.06, 13.5], [-3.59, 6.26, 13.77], [-7.06, 6.26, 13.77], [-5.33, 2.93, 14.59], [-1.78, 0.18, 14.63], [-1.78, 3.45, 14.69], [-1.78, 7.15, 14.76], [-5.33, 2.06, 16.69], [-5.33, 5.77, 16.75], [-5.33, 9.04, 16.82], [-1.78, 6.29, 16.86], [-3.51, 2.96, 17.68], [-0.04, 2.96, 17.68], [-1.78, 0.16, 17.94], [-1.8, 4.88, 19.81], [-3.54, 7.7, 20.07], [-0.07, 7.75, 20.21], [-1.96, 1.83, 20.87], [-5.35, 4.58, 20.47], [-5.35, 1.28, 20.48], [-5.34, 6.76, 21.07], [-1.8, 2.5, 23.06], [-1.77, 8.02, 23.13], [-1.9, 4.74, 23.13], [-5.28, 7.24, 23.24], [-3.53, 1.44, 24.06], [-7.23, 1.44, 24.08], [-5.38, 4.1, 23.67], [-8.86, 4.99, 7.35], [-10.6, 7.66, 7.54], [-7.15, 7.68, 7.52], [-8.89, 1.89, 8.17], [-12.45, 4.46, 8.25], [-12.42, 1.1, 8.53], [-12.43, 6.72, 8.42], [-8.88, 2.57, 10.33], [-8.87, 8.08, 10.51], [-8.89, 4.8, 10.6], [-12.44, 7.49, 10.58], [-10.67, 1.63, 11.34], [-14.19, 1.64, 11.34], [-12.43, 4.44, 11.64], [-12.43, 9.06, 13.5], [-10.69, 6.26, 13.77], [-14.17, 6.26, 13.77], [-12.43, 2.93, 14.59], [-8.88, 0.18, 14.63], [-8.88, 3.45, 14.69], [-8.88, 7.15, 14.76], [-12.43, 2.06, 16.69], [-12.43, 5.77, 16.75], [-12.43, 9.04, 16.82], [-8.88, 6.29, 16.86], [-10.61, 2.96, 17.68], [-7.14, 2.96, 17.68], [-8.88, 0.16, 17.94], [-8.88, 4.89, 19.82], [-10.64, 7.75, 20.18], [-7.18, 7.72, 20.16], [-8.75, 1.85, 20.88], [-12.45, 4.61, 20.64], [-12.45, 1.34, 20.58], [-12.45, 6.82, 21.16], [-8.94, 2.53, 23.06], [-9.0, 8.04, 23.14], [-8.77, 4.77, 23.15], [-12.45, 7.32, 23.36], [-10.88, 1.52, 23.64], [-14.08, 1.46, 23.66], [-12.54, 4.25, 23.84], [-7.77, 6.01, 48.66], [-5.4, 8.31, 48.51], [-7.76, 8.31, 46.1], [-5.4, 6.01, 46.11], [-7.76, 6.01, 46.18], [-5.39, 8.32, 43.77], [-7.76, 6.01, 43.39], [-5.4, 8.32, 40.54], [-7.76, 6.01, 40.15], [-5.39, 6.01, 37.81], [-7.76, 8.32, 37.81], [-5.39, 8.32, 37.81], [-7.76, 6.01, 35.48], [-5.4, 8.32, 35.09], [-7.76, 6.01, 32.24], [-5.39, 8.31, 31.85], [-7.77, 8.33, 29.5], [-5.4, 6.02, 29.52], [-7.78, 6.01, 29.41], [-5.4, 8.29, 27.15], [-3.05, 1.4, 26.85], [-3.03, 6.01, 48.66], [-0.67, 8.31, 48.51], [-3.03, 8.31, 46.1], [-0.66, 6.01, 46.11], [-3.03, 6.01, 46.18], [-0.66, 8.32, 43.77], [-3.03, 6.01, 43.39], [-0.66, 8.32, 40.54], [-3.03, 6.01, 40.15], [-0.66, 6.01, 37.81], [-3.03, 8.32, 37.81], [-0.66, 8.32, 37.81], [-3.03, 6.01, 35.48], [-0.66, 8.32, 35.09], [-3.03, 6.01, 32.24], [-0.66, 8.31, 31.85], [-3.02, 8.33, 29.5], [-0.65, 6.01, 29.52], [-3.01, 6.01, 29.41], [-0.66, 8.32, 27.1], [-12.49, 1.27, 26.22], [-12.5, 6.01, 48.66], [-10.13, 8.31, 48.51], [-12.5, 8.31, 46.1], [-10.13, 6.01, 46.11], [-12.5, 6.01, 46.18], [-10.13, 8.32, 43.77], [-12.5, 6.01, 43.39], [-10.13, 8.32, 40.54], [-12.5, 6.01, 40.15], [-10.13, 6.01, 37.81], [-12.5, 8.32, 37.81], [-10.13, 8.32, 37.81], [-12.5, 6.01, 35.48], [-10.13, 8.32, 35.09], [-12.5, 6.01, 32.24], [-10.13, 8.31, 31.85], [-12.5, 8.37, 29.53], [-10.14, 6.01, 29.52], [-12.5, 6.02, 29.43], [-10.13, 8.32, 27.1], [-7.73, 1.41, 26.86], [-7.77, 1.4, 48.66], [-5.4, 3.71, 48.51], [-7.76, 3.7, 46.1], [-5.4, 1.4, 46.11], [-7.76, 1.4, 46.18], [-5.39, 3.71, 43.77], [-7.76, 1.4, 43.39], [-5.4, 3.71, 40.54], [-7.76, 1.4, 40.15], [-5.39, 1.4, 37.81], [-7.76, 3.71, 37.81], [-5.39, 3.71, 37.81], [-7.76, 1.4, 35.48], [-5.4, 3.71, 35.09], [-7.76, 1.4, 32.24], [-5.39, 3.71, 31.85], [-7.78, 3.69, 29.51], [-5.4, 1.4, 29.49], [-7.77, 1.41, 29.44], [-5.39, 3.73, 27.21], [-3.01, 6.0, 27.0], [-3.03, 1.4, 48.66], [-0.67, 3.71, 48.51], [-3.03, 3.7, 46.1], [-0.66, 1.4, 46.11], [-3.03, 1.4, 46.18], [-0.66, 3.71, 43.77], [-3.03, 1.4, 43.39], [-0.66, 3.71, 40.54], [-3.03, 1.4, 40.15], [-0.66, 1.4, 37.81], [-3.03, 3.71, 37.81], [-0.66, 3.71, 37.81], [-3.03, 1.4, 35.48], [-0.66, 3.71, 35.09], [-3.03, 1.4, 32.24], [-0.66, 3.71, 31.85], [-3.01, 3.69, 29.51], [-0.62, 1.4, 29.48], [-3.02, 1.4, 29.44], [-0.61, 3.69, 27.09], [-12.49, 6.08, 27.05], [-12.5, 1.4, 48.66], [-10.13, 3.71, 48.51], [-12.5, 3.7, 46.1], [-10.13, 1.4, 46.11], [-12.5, 1.4, 46.18], [-10.13, 3.71, 43.77], [-12.5, 1.4, 43.39], [-10.13, 3.71, 40.54], [-12.5, 1.4, 40.15], [-10.13, 1.4, 37.81], [-12.5, 3.71, 37.81], [-10.13, 3.71, 37.81], [-12.5, 1.4, 35.48], [-10.13, 3.71, 35.09], [-12.5, 1.4, 32.24], [-10.13, 3.71, 31.85], [-12.5, 3.66, 29.48], [-10.17, 1.4, 29.48], [-12.5, 1.4, 29.82], [-10.18, 3.69, 27.09], [-7.78, 6.0, 26.99]], "largest_force_eV_per_A": 0.053}, "notes_on_the_results": {"warnings": ["The crystals have begun to react or mix, and the values include that. These atoms have lost at least half of their shortest bonds to their own crystal, and are bonded to the other: 1 Ca of Ca₄Bi₂O (from O to Cl)."]}, "run_times": ["structure search with the learned potential PET-MAD and D3 (210 atoms): 279 s on 16 vCPUs (AMD EPYC).", "r²SCAN+rVV10 potentials and edges of a bulk crystal in our DFT code, 2 runs (7 to 28 atoms): 9 to 13 s each on 16 vCPUs (AMD EPYC, Intel Xeon).", "HSE06 band edges of a bulk crystal in our DFT code (28 atoms): 16 s on 60 vCPUs (Intel Xeon).", "HSE06 band edges of a bulk crystal in our DFT code (7 atoms): 7 s on 16 vCPUs (AMD EPYC).", "r²SCAN+rVV10 relaxation of a slab in our DFT code, 3 runs (84 to 210 atoms): 54 to 922 s each on 16 vCPUs (Intel Xeon).", "r²SCAN+rVV10 single point of a slab in our DFT code, 3 runs (84 to 210 atoms): 41 to 590 s each on 16 vCPUs (Intel Xeon)."]}